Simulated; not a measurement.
{"property": "nucleation of a metal on a surface: a small cluster, flat against heaped", "metal": "Ir", "atoms": 3, "substrate": "bare RuAl(110)", "series": ["Ir clusters on bare RuAl(110), by the number of atoms", "Clusters of 3 atoms on bare RuAl(110), by the metal", "Clusters of 3 Ir atoms, by the substrate"], "slab": "The slab was cut from the bulk crystal, with 4 atomic layers. The lowest 2 are held at the bulk's places. Its cell has 64 atoms. In r²SCAN+rVV10 this slab is slightly lower with weak magnetic moments, which may be an artefact of the functional.", "method": "Plane-wave PAW DFT, with a dipole correction, a 3×3 k-mesh and 0.15 eV of Gaussian smearing, from which the energies are extrapolated to none. PBEsol (cutoff 420 eV) chose the structures. r²SCAN+rVV10 (570 eV) and RPBE (420 eV) relaxed those again wherever they give a value, with no wider search. All are on r²SCAN+rVV10's lattice. In the DFT code each final energy had a search for lower electronic states with collinear spins, which doesn't try every magnetic order. There is no spin–orbit, zero-point or thermal term, and no vibrations were calculated. The free atom is in each method's lowest state, which needn't be the real atom's.", "search": "The learned potentials PET-MAD-S v1.6.0 and PET-OMat-S v1.0.0 (with D3) and a third one relaxed 370 random, grown and altered starts, and any that split or came within 4.3 Å of its periodic image was dropped. PBEsol at 420 eV on a 2×2 k-mesh shifted off Γ began to relax 18 of their low structures, and went on with 6, of which 3 had the full settings. A potential also chose some of the relaxations' steps, but every structure here ends on DFT's own forces (at most 0.06 eV/Å, or 0.08 in the other relaxed methods).", "definitions": "A cluster is heaped if an atom sits on top of others, or stands over 1.2 Å above one and clearly further from the slab, so an upright one counts. Any other is called flat, and can be tilted, puckered or even three-dimensional. Either may be a saddle. One under which a bond of the slab has parted counts apart, as reacted. Reactions, alloying and defects weren't searched for. But for their difference, the energies are of the lower of flat and heaped, and a positive binding is a gain.", "known_errors": "This method missed our own marks against measurements. In r²SCAN+rVV10, dimers' binding on metals had a median error of 47% (0.09 eV; always guessing the measured median gives 34%), too strong in 6 of 14, with the right sign in 10 of 11 changes over 0.1 eV. Lone atoms' binding, nearly all on metals, had a median error of 26% (0.53 eV; always guessing the measured median gives 15%), too strong in 21 of 26, with the right sign in 48 of 62 changes over 0.1 eV. Whether the flat cluster of six is the lower gave the observed wetting in 50 of 59 pairs, and wrongly said 'wets' in 9 and 'does not wet' in 0, while guessing that metals alone are wetted gets 50. No nitride, silica or passivated face was among these. A search of twice the effort from another seed, on 25 random pairs of this sort, ended over 0.1 eV lower for 8 of 129 structures and as much higher for 1 (by at most 1.2 eV, or 11% of that one's binding against free atoms). It found 6 forms that the first hadn't, and missed 3. With a denser mesh (and a metal one layer thicker) or a wider sheet, the binding per atom of 12 clusters of four against free atoms moved by at most 0.09 eV (2%). Heaped less flat moved by at most 0.11 eV (10% of its mean size), but for one case whose new search missed the lowest heap, by 2.0 eV.", "doubts": ["Some of these results are doubtful; see the notes after them."], "energies_eV": {"heaped less flat, for the whole cluster (positive if flat is lower)": {"PBEsol": 1.71, "r²SCAN+rVV10": 1.66, "RPBE": 1.26}, "binding per atom, against lone adatoms": {"PBEsol": 0.46, "r²SCAN+rVV10": 0.48, "RPBE": 0.42}, "binding of the last atom, against a lone adatom": {"PBEsol": 0.61, "r²SCAN+rVV10": 0.59, "RPBE": 0.47}, "energy per atom over the bulk metal": {"PBEsol": 1.03, "r²SCAN+rVV10": 1.04, "RPBE": 0.8}, "binding per atom, against free atoms": {"PBEsol": 7.35, "r²SCAN+rVV10": 6.54, "RPBE": 5.73}}, "agreement_on_the_sign": {"heaped less flat, for the whole cluster (positive if flat is lower)": "all 3 methods agree", "binding per atom, against lone adatoms": "all 3 methods agree"}, "structures_in_PBEsol": {"surface_cell_ang": [[11.91, 0.0], [-5.95, 8.42]], "flat": {"shape": "a line", "raised_atoms": 0, "distances_between_neighbours_ang": [2.54, 2.54], "each_atom's_nearest_in_the_slab_ang": ["Ru 2.40, Ru 2.53, Al 2.55, Al 2.59", "Al 2.43, Al 2.43, Ru 2.61, Ru 2.61", "Ru 2.40, Ru 2.53, Al 2.55, Al 2.59"], "heights_over_the_clean_slab's_highest_atom_but_H_ang": [1.7, 1.69, 1.7], "largest_move_of_a_slab_atom_but_H_ang": 0.34, "bader_charge_e": -2.61, "atoms'_Hirshfeld_moments_muB": [0.0, 0.0, 0.0], "moment_of_the_cell_muB": 0.0, "work_function_eV": 4.81, "binding_within_the_cluster_lifted_off_and_frozen_eV": 7.85, "binding_of_that_frozen_cluster_to_the_slab_eV": 14.2, "distance_to_its_periodic_image_ang": 5.3, "atoms_from_its_middle_ang": ["Ir 1.63 -1.95 0.00", "Ir 0.00 0.00 -0.01", "Ir -1.63 1.95 0.00"], "nearest_slab_atoms_ang": ["Ru -3.31 2.17 -1.70", "Ru 3.31 -2.17 -1.70", "Al -1.73 0.06 -1.71", "Al 1.73 -0.06 -1.71", "Ru -0.27 -2.01 -1.66", "Ru 0.27 2.01 -1.66", "Al -1.35 4.00 -1.54", "Al 1.35 -4.00 -1.54"]}, "heaped": {"shape": "planar", "raised_atoms": 1, "distances_between_neighbours_ang": [2.36, 2.36, 2.65], "each_atom's_nearest_in_the_slab_ang": ["Al 3.97", "Al 2.41, Ru 2.44, Ru 2.44", "Al 2.41, Ru 2.44, Ru 2.44"], "heights_over_the_clean_slab's_highest_atom_but_H_ang": [3.73, 1.78, 1.78], "largest_move_of_a_slab_atom_but_H_ang": 0.24, "bader_charge_e": -1.15, "atoms'_Hirshfeld_moments_muB": [0.0, 0.0, 0.0], "moment_of_the_cell_muB": 0.0, "work_function_eV": 4.78, "binding_within_the_cluster_lifted_off_and_frozen_eV": 9.59, "binding_of_that_frozen_cluster_to_the_slab_eV": 10.75, "distance_to_its_periodic_image_ang": 8.3, "atoms_from_its_middle_ang": ["Ir 0.00 0.00 1.30", "Ir 0.00 1.33 -0.65", "Ir 0.00 -1.33 -0.65"], "nearest_slab_atoms_ang": ["Al 0.00 0.00 -2.67", "Ru 1.52 -2.14 -2.38", "Ru -1.51 2.14 -2.37", "Ru -1.51 -2.14 -2.38", "Ru 1.51 2.14 -2.38", "Al 0.00 -4.25 -2.36", "Al 0.00 4.25 -2.36"]}}, "lone_adatom": {"binding_against_the_free_atom_eV": {"PBEsol": 6.89, "r²SCAN+rVV10": 6.06, "RPBE": 5.31}, "in_PBEsol": {"each_atom's_nearest_in_the_slab_ang": ["Ru 2.37, Ru 2.37, Al 2.54, Al 2.54"], "heights_over_the_clean_slab's_highest_atom_but_H_ang": [1.52], "largest_move_of_a_slab_atom_but_H_ang": 0.3, "bader_charge_e": -1.08, "atoms'_Hirshfeld_moments_muB": [0.0], "moment_of_the_cell_muB": 0.0, "work_function_eV": 4.74}}, "free_atom's_unpaired_electrons": {"PBEsol": 3.0, "r²SCAN+rVV10": 3.0, "RPBE": 3.0}, "bulk_metal_cohesive_energy_eV": {"PBEsol": 8.38, "r²SCAN+rVV10": 7.58, "RPBE": 6.53}, "clean_slab_in_PBEsol": {"work_function_eV": 4.78}, "other_runs": "Those of the lone adatom, the clean slab and the other references are in this pair's record of two atoms, and each smaller cluster's in its own.", "notes_on_the_results": {"doubts": ["The program questioned the state or energy of the lone adatom in r²SCAN+rVV10 (lower_energy_magnetic_state), the heaped cluster of 2 in r²SCAN+rVV10 (unconfirmed_state), the flat cluster in r²SCAN+rVV10 (unconfirmed_state) and the clean slab in r²SCAN+rVV10 (lower_energy_magnetic_state).", "The clean slab is magnetic in r²SCAN+rVV10, which may be an artefact, and the energies there include whatever of that magnetism the metal quenches."]}, "run_times": ["relaxations with a learned potential, and not DFT, 4 runs (67 atoms): 1 to 13 s each on one shared H100.", "search for a cluster's structures on the learned potential PET-MAD-S v1.6.0 (67 atoms): 204 s on 8 vCPUs (Intel Xeon).", "search for a cluster's structures on the learned potential PET-OMat-S v1.0.0 (67 atoms): 167 s on 8 vCPUs (Intel Xeon).", "PBEsol points of a first look at a cluster, in the DFT code, 11 runs (67 atoms): 69 to 123 s each on 8 vCPUs (AMD EPYC, Intel Xeon).", "PBEsol points of a first look at a cluster (first steps chosen on PET-MAD-S v1.6.0, corrected to them), in the DFT code, 5 runs (67 atoms): 91 to 206 s each on 8 vCPUs (AMD EPYC, Intel Xeon).", "PBEsol points of a first look at a cluster (first steps chosen on PET-OMat-S v1.0.0, corrected to them), in the DFT code, 2 runs (67 atoms): 77 to 161 s each on 8 vCPUs (AMD EPYC, Intel Xeon).", "PBEsol points that relax a cluster (first steps chosen on PET-MAD-S v1.6.0, corrected to them), in the DFT code (67 atoms): 59 s on 8 vCPUs (AMD EPYC).", "PBEsol points that relax a cluster, with the search for lower states (first steps chosen on PET-MAD-S v1.6.0, corrected to them), in the DFT code (67 atoms): 170 s on 16 vCPUs (AMD EPYC).", "PBEsol points that relax a cluster, with the search for lower states (first steps chosen on PET-OMat-S v1.0.0, corrected to them), in the DFT code (67 atoms): 145 s on 16 vCPUs (AMD EPYC).", "PBEsol points that relax a cluster, with the search for lower states, in the DFT code (67 atoms): 146 s on 16 vCPUs (AMD EPYC).", "r²SCAN+rVV10 points that relax a cluster, with the search for lower states (first steps chosen on PET-MAD-S v1.6.0, corrected to them), in the DFT code (67 atoms): 5,610 s on 16 vCPUs (Intel Xeon).", "RPBE points that relax a cluster, with the search for lower states (first steps chosen on PET-MAD-S v1.6.0, corrected to them), in the DFT code (67 atoms): 206 s on 16 vCPUs (AMD EPYC).", "PBEsol single points of a cluster lifted off its slab, with the search for lower states, in the DFT code, 2 runs (3 atoms): 23 to 62 s each on 8 vCPUs (AMD EPYC, Intel Xeon).", "r²SCAN+rVV10 points that relax a cluster, with the search for lower states, in the DFT code (67 atoms): 1,085 s on 16 vCPUs (AMD EPYC).", "RPBE points that relax a cluster, with the search for lower states, in the DFT code (67 atoms): 198 s on 16 vCPUs (AMD EPYC)."]}